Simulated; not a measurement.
{"series": "On α-PdCl₂(110), one Pd atom takes one PMe₃ after another", "what_changes": "their number", "about": "These values are gathered from the members' own records, and the series may have further members that aren't given here. A pair of members is compared in the methods that have both. The methods disagree on it if two put it in opposite orders, each by more than any stated margin, and it's otherwise too close to tell if one is within that margin. Signs are counted likewise. A percentage is null where the mean size is within the margin. Agreement between methods doesn't show that they're right.", "quantities": [{"quantity": "the energy to take up the last ligand, in eV", "methods_and_checks": ["A model of a step in thermal atomic layer etching. Materials and reagents are varied systematically, so this pair needn't be a known or workable etch. Each value is the energy of its equation's right side less the left, so a large positive one is a very unfavourable step. What isn't in square brackets is a gas. Each gas is the one written molecule, though some would condense or form dimers, as those of Al and Ga do strongly. Plane-wave PAW DFT, with no zero-point terms. Learned potentials proposed the structures, r²SCAN+rVV10 converged them, and any other method is a single point on those. RPBE has no dispersion term, so can put a state that dispersion binds, as it does a large adsorbed molecule, far too high. This sort of step hasn't been checked against measurements on surfaces. With two or more ligands on the atom, one search alone can miss a far lower form. "], "members": [{"member": "1", "note": "[surface] + PMe₃ → [Pd with 1 PMe₃]. PMe₃ is trimethylphosphine.", "r²SCAN+rVV10": -1.53, "HSE06-D3(BJ)": -1.46, "rev-vdW-DF2": -1.4, "RPBE": -0.79}, {"member": "2", "note": "[Pd with 1 PMe₃] + PMe₃ → [Pd with 2 PMe₃]. With 2 PMe₃, 1 of the surface's own Cl has gone to a new site, and that state's energy includes this, on which the methods can differ much. PMe₃ is trimethylphosphine. By a learned potential, the surface with 2 PMe₃ on its Pd atom is metastable by about 0.3 eV.", "r²SCAN+rVV10": -1.66, "HSE06-D3(BJ)": -1.67, "rev-vdW-DF2": -1.53, "RPBE": -0.78}], "agreement": {"margin": 0.03, "all methods but RPBE": {"on_each_member's_sign": {"agree": 2, "disagree": 0}, "on_each_pair's_order": {"agree": 1, "disagree": 0}}, "all methods": {"on_each_member's_sign": {"agree": 2, "disagree": 0}, "on_each_pair's_order": {"agree": 0, "disagree": 0, "too_close_to_tell": 1}}, "HSE06-D3(BJ) against r²SCAN+rVV10": {"on_each_member's_sign": {"agree": 2, "disagree": 0}, "on_each_pair's_order": {"agree": 1, "disagree": 0}, "mean_difference": 0.03, "mean_absolute_difference_as_percent_of_the_mean_size": 2.5, "mean_absolute_difference_in_changes_between_members_as_percent_of_their_mean_size": 61.5}, "rev-vdW-DF2 against r²SCAN+rVV10": {"on_each_member's_sign": {"agree": 2, "disagree": 0}, "on_each_pair's_order": {"agree": 1, "disagree": 0}, "mean_difference": 0.13, "mean_absolute_difference_as_percent_of_the_mean_size": 8.2, "mean_absolute_difference_in_changes_between_members_as_percent_of_their_mean_size": 0.0}, "RPBE against r²SCAN+rVV10": {"on_each_member's_sign": {"agree": 2, "disagree": 0}, "on_each_pair's_order": {"agree": 0, "disagree": 0, "too_close_to_tell": 1}, "mean_difference": 0.81, "mean_absolute_difference_as_percent_of_the_mean_size": 50.8, "mean_absolute_difference_in_changes_between_members_as_percent_of_their_mean_size": 107.7}}}, {"quantity": "the energy for the atom to leave with its ligands, in eV", "methods_and_checks": ["A model of a step in thermal atomic layer etching. Materials and reagents are varied systematically, so this pair needn't be a known or workable etch. Each value is the energy of its equation's right side less the left, so a large positive one is a very unfavourable step. What isn't in square brackets is a gas. Each gas is the one written molecule, though some would condense or form dimers, as those of Al and Ga do strongly. Plane-wave PAW DFT, with no zero-point terms. Learned potentials proposed the structures, r²SCAN+rVV10 converged them, and any other method is a single point on those. RPBE has no dispersion term, so can put a state that dispersion binds, as it does a large adsorbed molecule, far too high. This sort of step hasn't been checked against measurements on surfaces. With two or more ligands on the atom, one search alone can miss a far lower form. "], "members": [{"member": "1", "note": "[Pd with 1 PMe₃] → [vacancy] + PdCl₂(PMe₃). In r²SCAN+rVV10 the vacancy can heal by 1.3 eV.", "r²SCAN+rVV10": 3.47, "HSE06-D3(BJ)": 3.78, "rev-vdW-DF2": 2.94, "RPBE": 0.56}, {"member": "2", "note": "[Pd with 2 PMe₃] → [vacancy] + PdCl₂(PMe₃)₂. With 2 PMe₃, 1 of the surface's own Cl has gone to a new site, and that state's energy includes this, on which the methods can differ much. By a learned potential, the surface with 2 PMe₃ on its Pd atom is metastable by about 0.3 eV. In r²SCAN+rVV10 the vacancy can heal by 1.3 eV.", "r²SCAN+rVV10": 3.26, "HSE06-D3(BJ)": 3.58, "rev-vdW-DF2": 2.72, "RPBE": 0.07}], "agreement": {"margin": 0.03, "all methods but RPBE": {"on_each_member's_sign": {"agree": 2, "disagree": 0}, "on_each_pair's_order": {"agree": 1, "disagree": 0}}, "all methods": {"on_each_member's_sign": {"agree": 2, "disagree": 0}, "on_each_pair's_order": {"agree": 1, "disagree": 0}}, "HSE06-D3(BJ) against r²SCAN+rVV10": {"on_each_member's_sign": {"agree": 2, "disagree": 0}, "on_each_pair's_order": {"agree": 1, "disagree": 0}, "mean_difference": 0.315, "mean_absolute_difference_as_percent_of_the_mean_size": 9.4, "mean_absolute_difference_in_changes_between_members_as_percent_of_their_mean_size": 4.8}, "rev-vdW-DF2 against r²SCAN+rVV10": {"on_each_member's_sign": {"agree": 2, "disagree": 0}, "on_each_pair's_order": {"agree": 1, "disagree": 0}, "mean_difference": -0.535, "mean_absolute_difference_as_percent_of_the_mean_size": 15.9, "mean_absolute_difference_in_changes_between_members_as_percent_of_their_mean_size": 4.8}, "RPBE against r²SCAN+rVV10": {"on_each_member's_sign": {"agree": 2, "disagree": 0}, "on_each_pair's_order": {"agree": 1, "disagree": 0}, "mean_difference": -3.05, "mean_absolute_difference_as_percent_of_the_mean_size": 90.6, "mean_absolute_difference_in_changes_between_members_as_percent_of_their_mean_size": 133.3}}}, {"quantity": "the energy of the whole removal from this site, in eV", "methods_and_checks": ["A model of a step in thermal atomic layer etching. Materials and reagents are varied systematically, so this pair needn't be a known or workable etch. Each value is the energy of its equation's right side less the left, so a large positive one is a very unfavourable step. What isn't in square brackets is a gas. Each gas is the one written molecule, though some would condense or form dimers, as those of Al and Ga do strongly. Plane-wave PAW DFT, with no zero-point terms. Learned potentials proposed the structures, r²SCAN+rVV10 converged them, and any other method is a single point on those. RPBE has no dispersion term, so can put a state that dispersion binds, as it does a large adsorbed molecule, far too high. This sort of step hasn't been checked against measurements on surfaces. With two or more ligands on the atom, one search alone can miss a far lower form. "], "members": [{"member": "1", "note": "[surface] + PMe₃ → [vacancy] + PdCl₂(PMe₃). In r²SCAN+rVV10 the vacancy can heal by 1.3 eV.", "r²SCAN+rVV10": 1.94, "HSE06-D3(BJ)": 2.32, "rev-vdW-DF2": 1.54, "RPBE": -0.23}, {"member": "2", "note": "[surface] + 2 PMe₃ → [vacancy] + PdCl₂(PMe₃)₂. In r²SCAN+rVV10 the vacancy can heal by 1.3 eV.", "r²SCAN+rVV10": 0.07, "HSE06-D3(BJ)": 0.44, "rev-vdW-DF2": -0.2, "RPBE": -1.5}], "agreement": {"margin": 0.03, "all methods but RPBE": {"on_each_member's_sign": {"agree": 1, "disagree": 1}, "on_each_pair's_order": {"agree": 1, "disagree": 0}}, "all methods": {"on_each_member's_sign": {"agree": 0, "disagree": 2}, "on_each_pair's_order": {"agree": 1, "disagree": 0}}, "HSE06-D3(BJ) against r²SCAN+rVV10": {"on_each_member's_sign": {"agree": 2, "disagree": 0}, "on_each_pair's_order": {"agree": 1, "disagree": 0}, "mean_difference": 0.375, "mean_absolute_difference_as_percent_of_the_mean_size": 37.3, "mean_absolute_difference_in_changes_between_members_as_percent_of_their_mean_size": 0.5}, "rev-vdW-DF2 against r²SCAN+rVV10": {"on_each_member's_sign": {"agree": 1, "disagree": 1}, "on_each_pair's_order": {"agree": 1, "disagree": 0}, "mean_difference": -0.335, "mean_absolute_difference_as_percent_of_the_mean_size": 33.3, "mean_absolute_difference_in_changes_between_members_as_percent_of_their_mean_size": 7.0}, "RPBE against r²SCAN+rVV10": {"on_each_member's_sign": {"agree": 0, "disagree": 2}, "on_each_pair's_order": {"agree": 1, "disagree": 0}, "mean_difference": -1.87, "mean_absolute_difference_as_percent_of_the_mean_size": 186.1, "mean_absolute_difference_in_changes_between_members_as_percent_of_their_mean_size": 32.1}}}, {"quantity": "the energy of the whole removal from the bulk crystal, in eV", "methods_and_checks": ["A model of a step in thermal atomic layer etching. Materials and reagents are varied systematically, so this pair needn't be a known or workable etch. Each value is the energy of its equation's right side less the left, so a large positive one is a very unfavourable step. What isn't in square brackets is a gas. Each gas is the one written molecule, though some would condense or form dimers, as those of Al and Ga do strongly. Plane-wave PAW DFT, with no zero-point terms. Learned potentials proposed the structures, r²SCAN+rVV10 converged them, and any other method is a single point on those. RPBE has no dispersion term, so can put a state that dispersion binds, as it does a large adsorbed molecule, far too high. This sort of step hasn't been checked against measurements on surfaces. With two or more ligands on the atom, one search alone can miss a far lower form. "], "members": [{"member": "1", "note": "[Pd's share of the crystal] + PMe₃ → PdCl₂(PMe₃).", "r²SCAN+rVV10": -0.35, "HSE06-D3(BJ)": -0.23, "rev-vdW-DF2": -0.39, "RPBE": -1.12}, {"member": "2", "note": "[Pd's share of the crystal] + 2 PMe₃ → PdCl₂(PMe₃)₂.", "r²SCAN+rVV10": -2.23, "HSE06-D3(BJ)": -2.1, "rev-vdW-DF2": -2.14, "RPBE": -2.39}], "agreement": {"margin": 0.03, "all methods but RPBE": {"on_each_member's_sign": {"agree": 2, "disagree": 0}, "on_each_pair's_order": {"agree": 1, "disagree": 0}}, "all methods": {"on_each_member's_sign": {"agree": 2, "disagree": 0}, "on_each_pair's_order": {"agree": 1, "disagree": 0}}, "HSE06-D3(BJ) against r²SCAN+rVV10": {"on_each_member's_sign": {"agree": 2, "disagree": 0}, "on_each_pair's_order": {"agree": 1, "disagree": 0}, "mean_difference": 0.125, "mean_absolute_difference_as_percent_of_the_mean_size": 9.7, "mean_absolute_difference_in_changes_between_members_as_percent_of_their_mean_size": 0.5}, "rev-vdW-DF2 against r²SCAN+rVV10": {"on_each_member's_sign": {"agree": 2, "disagree": 0}, "on_each_pair's_order": {"agree": 1, "disagree": 0}, "mean_difference": 0.025, "mean_absolute_difference_as_percent_of_the_mean_size": 5.0, "mean_absolute_difference_in_changes_between_members_as_percent_of_their_mean_size": 6.9}, "RPBE against r²SCAN+rVV10": {"on_each_member's_sign": {"agree": 2, "disagree": 0}, "on_each_pair's_order": {"agree": 1, "disagree": 0}, "mean_difference": -0.465, "mean_absolute_difference_as_percent_of_the_mean_size": 36.0, "mean_absolute_difference_in_changes_between_members_as_percent_of_their_mean_size": 32.4}}}]}